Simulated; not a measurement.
{"formula": "SrBi2ZrO6", "space_group": "R3", "property": "band gap", "method": {"name": "HSE06, without phonons or spin–orbit coupling, but for the values that name the coupling", "program": "dft", "known_error": "In our tests on 56 compounds of Tl, Pb or Bi, HSE06 without spin–orbit coupling missed the measured gap by 0.5 eV on average, and was usually too wide."}, "notes": ["HSE06's band edges were sought on its k-mesh, at points where the ground state's bands lie at or near their edges, and where its own levels pointed to a narrower gap. So a place that symmetry doesn't fix is usually taken from those bands, and is only rough.", "The change that spin–orbit coupling makes to the gap is from HSE06 made self-consistent with it.", "In our tests on 16 gaps under 4 eV, HSE06 with the coupling was 0.2 eV narrower than measured on average, and it can be 1 eV narrower in an ionic crystal.", "Coordinates of k are in the reciprocal axes of the conventional cell."], "caution": "The crystal's structure or ground state is in some doubt; see the notes after the results.", "values": {"band_gap_eV": 4.22, "gap_type": "indirect", "valence_top_at": "near k = (0.65, −0.41, 0.46)", "conduction_bottom_at": "zone-boundary point k = (0, 0.5, 1)", "least_direct_gap_eV": 4.29, "least_direct_gap_at": "near k = (0.14, 0.38, 1.05)", "band_gap_with_spin_orbit_eV": 3.53, "gap_type_with_spin_orbit": "indirect, but nearly direct", "least_direct_gap_with_spin_orbit_eV": 3.55}, "structure": {"cell": {"a": 6.033, "c": 15.103}, "sites": [["Bi", "3a", 0, 0, 0], ["Bi", "3a", 0, 0, 0.4985], ["Sr", "3a", 0, 0, 0.7202], ["Zr", "3a", 0, 0, 0.2084], ["O", "9b", 0.0729, 0.4113, 0.7704], ["O", "9b", 0.0745, 0.7333, 0.264]], "relaxed_in": "r²SCAN", "starting_structure": "a guess, made by putting other elements into a known structure and scaling its cell"}, "ground_state": {"method": "r²SCAN", "program": "dft", "energy_above_hull_meV_per_atom": 92, "band_gap_eV": 3.54, "band_gap_with_spin_orbit_eV": 2.87, "magnetic_order": "none"}, "notes_on_the_results": {"notes": ["The remaining notes are on the crystal's structure and ground state.", "The crystal's relaxation moved far from the starting structure."]}, "run_times": {"this_property": ["HSE06 single point with band energies, 2 runs (10 atoms, 3×3×3 k-mesh, bands at 5 k-points): 18 to 19 s each on 16 vCPUs (AMD EPYC).", "HSE06+SOC single point with band energies (10 atoms, 3×3×3 k-mesh, bands at 5 k-points): 1.9 min on 16 vCPUs (AMD EPYC).", "Together these used 40 vCPU-minutes."]}}